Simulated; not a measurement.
{"formula": "La3TiAl8", "space_group": "R3m", "property": "magnetic ground state among collinear orders", "method": {"name": "r²SCAN", "program": "dft", "known_error": "On metals with no moment on V to Ni or in an f shell in our tests, it told rightly whether a magnet has a net moment or is an antiferromagnet in 4 of 7, gave moments to 7 of 18 that have no magnetic order, and made weak magnets' moments several times too large. Its competing phases and elements may have used any of our builds. Put on one zero, their energies agreed within 0.13 meV per atom in nine of ten, but about one magnetic run in fifty ended in another state."}, "notes": ["The moments are spins alone, and a site's is that within a sphere whose radius is about 0.4 of its atom's shortest bond.", "A label such as La1 counts that element's sites, in the structure's order.", "r²SCAN can give a metal moments that are too large, or that the real one lacks, and can choose the wrong order."], "caution": "Some of these results are doubtful; see the notes after them.", "structure": {"cell": {"a": 5.611, "c": 27.785}, "sites": [["La", "3a", 0, 0, 0], ["La", "3a", 0, 0, 0.1263], ["La", "3a", 0, 0, 0.5034], ["Ti", "3a", 0, 0, 0.6243], ["Al", "3a", 0, 0, 0.3135], ["Al", "3a", 0, 0, 0.8145], ["Al", "9b", 0.1661, 0.8339, 0.8999], ["Al", "9b", 0.1676, 0.8324, 0.3946]], "relaxed_in": "r²SCAN", "starting_structure": "a guess, made by putting other elements into a known structure and scaling its cell"}, "values": {"magnetic_order": "ferromagnetic", "kind_of_order_is_decided_in_this_method": true, "net_moment_μB_per_formula_unit": 1.73, "magnetisation_T": 0.08, "site_moments_μB": {"La1": 0.07, "Ti": 1.49, "Al1": -0.05, "Al3": -0.04}, "spin_polarisation_at_fermi_level_percent": -34, "list_of_orders": [{"order": "parallel spins", "energy_meV_per_magnetic_atom": 0}, {"order": "spins opposed in none of the Ti–Ti pairs at 5.61 Å and half at 9.81 Å", "energy_meV_per_magnetic_atom": 15.6}, {"order": "spins opposed in none of the Ti–Ti pairs at 5.61 Å and all at 9.81 Å", "energy_meV_per_magnetic_atom": 24}, {"order": "spins opposed in 2/3 of the Ti–Ti pairs at 5.61 Å and 1/3 at 9.81 Å", "energy_meV_per_magnetic_atom": 28}]}, "ground_state": {"method": "r²SCAN", "program": "dft", "energy_above_hull_meV_per_atom": 102}, "notes_on_the_results": {"notes": ["By their coarse meshes of k-points, the list's energies can be several meV off.", "The polarisation is averaged over about 0.1 eV, and is negative since it favours the minority spin.", "This is the lowest state found from six collinear starts. The list's distances and energies, per Ti, are from rougher runs with fewer k-points, on the structure relaxed from parallel spins. With the two compared states relaxed and with the full k-points, the best other state of short period (spins opposed in none of the pairs at 5.61 Å and all at 9.81 Å) lies 16.8 meV per Ti higher. An order that turns over less often, as with two layers up and two down, or unevenly, as with one spin in four, lies closer to parallel spins, at +10.7 meV per Ti with the full k-points, but isn't counted as the best other state. The list leaves out further states, from +28 up."]}}